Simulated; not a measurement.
{"formula": "RaBiPtO6", "space_group": "P312", "property": "effective masses", "method": {"name": "r²SCAN without spin–orbit coupling or phonons, as the bare bands' conductivity masses, averaged over each edge's carriers at 300 K", "program": "The DFT code and BoltzTraP2 26.3.1", "known_error": "Our tests don't cover masses that fail their checks, or that are from a gap under 0.1 eV."}, "notes": ["Values are capped at 50 mₑ. A heavier mass is only rough, and the interpolation's noise can make it far too light.", "The remaining notes are on the crystal's structure and ground state.", "Nearly all the compounds of Ra from which the hull is built are copies of like elements' compounds, so a missing competing phase is likelier than usual.", "The magnetic orders were compared without spin–orbit coupling, which is strong on Pt, and can change which is lowest.", "r²SCAN can choose the wrong magnetic order, or give one to a crystal that really has none."], "caution": "Some of these results are doubtful; see the notes after them.", "values": {"electron_mass_mₑ": null, "hole_mass_mₑ": null}, "structure": {"cell": {"a": 5.461, "c": 5.955}, "sites": [["Ra", "1a", 0, 0, 0], ["Bi", "1d", "1/3", "2/3", 0.5], ["Pt", "1f", "2/3", "1/3", 0.5], ["O", "6l", 0.3887, 0.022, 0.6905]], "relaxed_in": "r²SCAN", "starting_structure": "a guess, made by putting other elements into another crystal's structure, with its cell estimated from like compounds, by learned potentials and a fit to DFT's volumes"}, "ground_state": {"method": "r²SCAN", "program": "dft", "energy_above_hull_meV_per_atom": 33, "magnetic_order": "antiferromagnetic", "kind_of_order_is_decided_in_this_method": false}, "notes_on_the_results": {"notes": ["Carrier masses, by BoltzTraP2 on the DFT code's bands in r²SCAN without spin–orbit coupling, whose gap is 0.09 eV. They are averaged over the carriers in all of a band edge's valleys at 300 K, with one relaxation time, and over magnetic domains. The figures in these notes are only a guide, and aren't given as values.", "Electrons: 5.28 mₑ in the ab plane and 81 along c, with a harmonic mean of 7.68. Their density-of-states mass, with all bands and valleys, is 7.01 mₑ. At the edge's own wavevector, the next band of its spin lies 1.68 eV higher. Among the states within 0.1 eV of the edge, that vertical distance is no smaller.", "Holes: 2.41 mₑ in the ab plane and 7.86 along c, with a harmonic mean of 3.14. Their density-of-states mass, with all bands and valleys, is 3.11 mₑ. At the edge's own wavevector, the next band of its spin lies 0.27 eV lower. Among the states within 0.1 eV of the edge, that vertical distance falls to about 0.13 eV.", "The magnetic cell is twice as large as the crystal's primitive cell. That folds the bands, so the next band can be the same one, brought from another wavevector.", "With a gap under 0.1 eV the masses are unsure, since a slight error in the levels could close it, or change a light mass greatly.", "The remaining notes are on the crystal's structure and ground state.", "The magnetic order is undecided, since the lowest states are too close to rank with confidence.", "A distortion to a lower symmetry strains the crystal by up to 1.7% and shifts atoms by up to 0.04 Å, which is averaged out in the structure that is given.", "Without a U, the gap in r²SCAN of a compound with moments on an open d shell can be several times too narrow."]}, "run_times": {"this_property": ["r²SCAN single point with band energies, 5 runs (18 atoms, 288 k-points, spin-polarised): from 74 s (bands at 16 k-points) to 4.3 min (bands at 295 k-points) on 16 vCPUs, summing to 12 min.", "BoltzTraP2, band interpolation and Boltzmann transport (18 atoms, 10 bands, 328 irreducible k-points): 7 s on 4 vCPUs (AMD EPYC).", "Together these used 3.2 vCPU-hours."]}}